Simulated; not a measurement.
{"film": "amorphous Ga–Zn oxide (Ga:Zn = 2:1)", "defect": "an added N₂ molecule", "series": "N₂ molecules in amorphous Ga–Zn oxide (Ga:Zn = 2:1), from site to site", "method": "Plane-wave PAW DFT in our DFT code, at the one k-point (¼, ¼, ¼) and at the film's own fixed lattice. r²SCAN found the structures, with the middle of a smooth cutoff at 330 eV in the searches and then at 540 eV. HSE06, DD-PBE0 and HISS are single points at those structures, at 510 eV. DD-PBE0 has 1/ε∞ = 0.313 of exact exchange, by the film's calculated ε∞, and HISS is a double range-separated hybrid. An even number of electrons was relaxed without spin, and then tested for a lower magnetic state in r²SCAN, but not in the hybrids. \"HSE06, relaxed\" is no single point, but has each structure converged again in HSE06. At each charge DFT relaxed starting structures about the site. Where a first round of those gave a form of the wanted sort, with an even number of electrons, a learned potential proposed more. The lowest form of that sort was taken, which needn't be the lowest in the cell. Where hops were searched, it then settled, step by step, into any lower minimum that it reaches with its charge kept, either over less than 0.2 eV or, if that minimum is no hop away, by a way no higher than its lowest hop. The film wasn't annealed about it. Only whole, neutral N₂ was searched. The first starts lay within about 3.5 Å of the chosen O, and were followed wherever they relaxed to. No dispersion correction was added, which would lower a molecule's energy in the film. Its turning and rattling are treated as harmonic vibrations, which is crude in a wide void. A hop moves the defect by over 1.5 Å, or changes which anions are bonded to each other. It keeps its charge all the way, and in r²SCAN has a barrier back of at least 0.15 eV. Ways on which the charge leaves for a band weren't aimed at, and don't count. A hop may only cross the void that it's in, and leaving that can take several times as much, so the lowest doesn't show how mobile it is. It starts beside its cell's widest void, so the barriers to leaving that are probably higher than those between narrower places. A hop's barrier is r²SCAN's highest saddle over the start, with no zero-point energy or correction for images. Where it has several, those within 0.1 eV of that one were tested too, and some lower ones, as where its prefactor is large. Its rate adds the waiting time over any of them that lengthens the wait by a quarter or more in some method. An untested one may still be the slowest. A rate is along that one way, and counts no time in any minimum but the start. A hop's end may fall further. A single hop may be undone, so these aren't the activation energies of diffusion. Climbing-image nudged elastic bands (NEBs) ran towards the likeliest neighbouring minima. A saddle was sought at each hump, and any that converged was relaxed down both sides, until saddles, or NEBs with no hump, joined the two ends, or a few rounds had run. The lowest hops found are given, with each sort of end in turn. Rates are from harmonic transition-state theory with quantum modes and no thermal expansion, times Skodje and Truhlar's tunnelling factor for a parabolic barrier. A prefactor is one saddle's rate divided by exp(−barrier/kT), so it includes the zero-point energy, which the barrier leaves out. Every method's rate has r²SCAN's prefactor, in which any other mode within 15 cm⁻¹ of zero counts as 15. The modes are the whole cell's, at the lower cutoff. Structures and charges are r²SCAN's. A way that was still unjoined after a few rounds of NEBs was dropped, unless those put it under every joined hop, in which case more were run. In, Ga and Zn count as bonded to O, F or N within 2.65, 2.35 and 2.5 Å, and to Cl within 0.35 more. Two anions are bonded within 2.1 Å, or 2.3 with Cl. A metal's count of O leaves out an added O₂. Its bond to O is broken or made if it passes that length by 0.15 Å on both sides.", "film's_making": "The film is modelled by 8 cubic, periodic and stoichiometric cells of 168 atoms, with no surface and no hydrogen of their own. A learned potential cooled each from a melt, at 10 K/ps from 1,900 to 700 K, at no pressure. r²SCAN relaxed the cells to zero pressure, though a cube keeps a shear stress of about 1 GPa, and aged them: it put a vacancy (neutral, and +2) or a proton at each O, or a hydride beside each metal atom, relaxed, undid that and relaxed again, and kept any form that was over 0.04 eV lower with no O–O or metal–metal bond. A wider search can still find lower ones. A sputtered or ALD film isn't made so, and its structure may differ.", "known_errors": "At 14 sites of seven such defects in two compositions, r²SCAN's search was repeated with about twice the starts and paths. Two, of F and Cl in an O's place, found lower starts and hadn't ended. Of the others' 14 lowest barriers, eight stayed within 0.05 eV, and six fell, by 3 to 23%, so a lower hop is often missed. Converged again in cells four times as large, in r²SCAN at the lower cutoff, 13 barriers moved by 0.06 eV (root mean square; 4% of their mean), and one of them by about 20%. Another, which moves 26 atoms, didn't converge there. At the same structures, 94 r²SCAN barriers, none of them O₂'s, differed in VASP by 0.05 eV (root mean square; 4% of their mean), and the oxide ion's by 9%. Against the RPA at the same structures, 131 barriers of F, Cl, N₂ and the oxide ion differed by 8% in r²SCAN, 4% in HSE06, 5% in DD-PBE0 and 14% in HISS (root mean squares, over their mean of 1.3 eV). These defects' prefactors weren't tested, and nor was the harmonic approximation.", "lab_check": "We know of no measured barrier or rate that is surely this defect's, so these values are unchecked.", "cell": {"atoms": "Ga48 Zn24 O96", "side_Å": 12.79, "film's_density_g/cm³": 5.08}, "site": "cell 5, site 141, an O that was chosen beside its cell's widest void", "charges": [{"charge": "0", "start": {"it_is": "an N₂ molecule", "bonds": ["N–N at 1.094 Å"], "its_anions": [{"atom": "N", "its_metals_(and_how_many_O_each_has)": "none", "Bader_charge_e": -0.05}, {"atom": "N", "its_metals_(and_how_many_O_each_has)": "none", "Bader_charge_e": 0.0}]}, "search": "12 relaxations at neighbouring places, 14 NEBs and 16 saddles, some of which may be the same", "hops": [{"hop": "N₂ moves to another place", "its_move_Å": 4.34, "saddles_on_the_way": 4, "film's_change": {"furthest_move": "N by 4.67 Å", "move_over_0.5_Å": "2 N, 3 Zn, 5 O and 1 Ga", "bonds_broken": "2 Ga–O and 7 Zn–O", "bonds_made": "2 Ga–O and 5 Zn–O"}, "saddle": {"its_unstable_mode_moves_most": "N", "bonds": ["N–N at 1.097 Å"], "its_anions": [{"atom": "N", "its_metals_(and_how_many_O_each_has)": "none", "Bader_charge_e": 0.03}, {"atom": "N", "its_metals_(and_how_many_O_each_has)": "Zn at 2.37 Å (3 O)", "Bader_charge_e": -0.1}], "atoms_within_3.5_Å_of_the_moving_N_xyz": "N 0.00 0.00 0.00; N 0.72 0.83 0.00; O 0.16 -0.52 -2.56; Zn -1.11 0.95 -2.20; O 0.47 -1.32 2.26; O -0.60 1.62 2.11; O -2.25 1.44 -0.68; O 2.68 -0.73 -0.92; Zn 2.99 0.36 0.50; Ga -1.90 2.22 0.95; Ga -0.35 0.07 3.09; Ga 1.97 -0.49 -2.55", "imaginary_wavenumber_cm⁻¹": 63}, "end": {"it_is": "an N₂ molecule", "bonds": ["N–N at 1.094 Å"], "its_anions": [{"atom": "N", "its_metals_(and_how_many_O_each_has)": "none", "Bader_charge_e": -0.07}, {"atom": "N", "its_metals_(and_how_many_O_each_has)": "none", "Bader_charge_e": 0.01}]}, "end_over_the_start_eV": {"r²SCAN": 1.35, "HSE06": 1.47, "DD-PBE0": 1.44, "HISS": 1.4, "HSE06, relaxed": 1.47}, "barrier_eV": {"r²SCAN": 1.76, "HSE06": 1.88, "DD-PBE0": 1.84, "HISS": 1.78, "HSE06, relaxed": 1.88}, "barrier's_range_across_methods": {"eV": 0.12, "percent_of_their_mean": 7}, "zero-point_change_eV": 0.05, "rates": {"100 °C": {"prefactor_THz": 0.59, "log10_of_the_rate_per_second": {"r²SCAN": -12.0, "HSE06": -13.6, "DD-PBE0": -13.1, "HISS": -12.3, "HSE06, relaxed": -13.6}, "range_in_decades": 1.7}, "250 °C": {"prefactor_THz": 0.77, "log10_of_the_rate_per_second": {"r²SCAN": -5.0, "HSE06": -6.2, "DD-PBE0": -5.8, "HISS": -5.3, "HSE06, relaxed": -6.2}, "range_in_decades": 1.2}, "400 °C": {"prefactor_THz": 0.86, "log10_of_the_rate_per_second": {"r²SCAN": -1.2, "HSE06": -2.1, "DD-PBE0": -1.8, "HISS": -1.4, "HSE06, relaxed": -2.1}, "range_in_decades": 0.9}}}], "barriers_of_the_other_hops_that_were_found,_in_r²SCAN_at_the_lower_cutoff_eV": [2.56, 2.84, 3.66]}], "note_on_the_runs": "A run of rough relaxations has up to four, with the time of all and the steps of the longest.", "run_times": ["rough r²SCAN relaxations of a search, in our DFT code, 3 runs (170 atoms): 739 to 907 s each on 4 vCPUs (AMD EPYC, Intel Xeon).", "rough r²SCAN bands, with their saddles and descents, in our DFT code, 14 runs (170 atoms): 443 to 7,344 s each on 4 vCPUs (AMD EPYC, AMD EPYC 9755).", "r²SCAN saddle search and single point, in our DFT code (170 atoms): 300 s on 8 vCPUs (AMD EPYC 9755).", "single points in HSE06, DD-PBE0, HISS, with the search for lower states, in our DFT code, 2 runs (170 atoms): 40 to 57 s each on one H100.", "HSE06 saddle search and single point, in our DFT code (170 atoms): 29 s on one H100.", "r²SCAN relaxation and single point, in our DFT code (170 atoms): 315 s on 8 vCPUs (AMD EPYC 9755).", "HSE06 relaxation and single point, in our DFT code (170 atoms): 22 s on one H100.", "the whole cell's rough r²SCAN force constants, by finite differences, in our DFT code, 2 runs (170 atoms): 188 to 216 s each on one H100."]}